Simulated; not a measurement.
{"formula": "KSrPTe4", "space_group": "P2_1/m", "property": "orbital make-up of the electronic states", "method": {"name": "r²SCAN+rVV10, with Löwdin's projections of the states", "program": "our DFT code", "known_error": "In our tests on 61 crystals, our DFT code and VASP agreed within 0.05 eV on a centre and 1 point on a share nine times in ten, but another choice of orbitals often changes a share by 10 to 60% of itself, and typically moves a centre by 0.1 eV, or by 0.3 for an early metal's d and 0.7 for a metal's p."}, "notes": ["Our DFT code projects the states on free atoms' orbitals, made orthogonal by Löwdin's method, and our own script averages over energy, so counts and shares are approximate.", "A shell's centre is the mean energy of the middle 80% of its filled states, over all its element's atoms, and its marks are the means around their 10% and 90% points. Its count includes its share of the bonds, so a formally empty shell has one too.", "Energies are from the valence-band top, and states are counted down to −17 eV. A shell may have gaps between its marks, so its centre is a mean and needn't be a level. Weight in a distant band can pull a mark far out, and the centre too.", "The shares of the highest filled and the lowest empty state are means over any states that are degenerate with them. Those within 0.3 eV can differ, since a flatter band nearby can outweigh that state.", "The rest of the states lies in shells that aren't named, such as most elements' outer s, or in no orbital, as between the atoms. Most metals' empty p shells aren't projected on, so their neighbours' counts and shares take in part of that weight.", "The empty d shell of Sr is projected on for the shares, and not for the counts.", "The d shell of Sr is wide enough to take in part of the neighbours' states, so its weight in the filled states can be too high.", "These states are calculated without spin–orbit coupling, which would split Te 5p.", "The remaining notes are on the crystal's structure and ground state.", "Without spin–orbit coupling, a narrow gap in r²SCAN+rVV10 of a compound of Sb, Te, Hg or Tl can be too wide as well as too narrow."], "values": {"filled_shells": {"K 3p": {"electrons_per_atom": 6.0, "centre_eV": -14.04, "lower_mark_eV": -14.1, "upper_mark_eV": -14.0}, "P 3p": {"electrons_per_atom": 3.2, "centre_eV": -5.54, "lower_mark_eV": -10.8, "upper_mark_eV": -3.6}, "Te 5s": {"electrons_per_atom": 1.8, "centre_eV": -10.29, "lower_mark_eV": -12.2, "upper_mark_eV": -6.5}, "Te 5p": {"electrons_per_atom": 4.6, "centre_eV": -1.76, "lower_mark_eV": -4.7, "upper_mark_eV": -0.5}}, "shares_within_0.3_eV_of_the_valence_band_top_percent": {"Te 5p": 93, "Sr 4d": 4, "P 3p": 1, "the rest": 2}, "shares_within_0.3_eV_of_the_conduction_band_bottom_percent": {"Te 5p": 60, "Sr 4d": 4, "Te 5s": 2, "P 3p": 1, "the rest": 33}, "shares_of_the_highest_filled_state_percent": {"Te 5p": 98, "Sr 4d": 1, "the rest": 1}, "shares_of_the_lowest_empty_state_percent": {"Te 5p": 59, "Sr 4d": 3, "Te 5s": 2, "the rest": 36}}, "structure": {"cell": {"a": 7.531, "b": 7.541, "c": 9.318, "beta": 106.88}, "sites": [["K", "2e", 0.2547, 0.25, 0.0625], ["Sr", "2e", 0.2412, 0.25, 0.5566], ["P", "2e", 0.794, 0.25, 0.6936], ["Te", "2e", 0.6021, 0.25, 0.8652], ["Te", "2e", 0.6153, 0.25, 0.426], ["Te", "4f", 0.0048, -0.0057, 0.7406]], "relaxed_in": "r²SCAN+rVV10", "starting_structure": "a guess, made by putting other elements into a structure that a learned potential had relaxed, and scaling its cell"}, "ground_state": {"method": "r²SCAN+rVV10", "program": "our DFT code", "energy_above_hull_meV_per_atom": 96, "magnetic_order": "none"}, "notes_on_the_results": {"notes": ["The highest energy at which K 3p holds most of the states is −13.97 eV, and the next band begins 0.15 eV above that."]}, "run_times": {"this_property": ["Our DFT code, r²SCAN+rVV10 single point with density of states, 2 runs (14 atoms, 4×4×4 k-mesh, 448-point k-mesh for the density of states): 85 s to 1.7 min each on 16 vCPUs (Intel Xeon).", "Of these, the runs added for the analysis of the shells (methods run: r²SCAN+rVV10) used 27 vCPU-minutes.", "Of these, the runs added for the analysis of the band edges (methods run: r²SCAN+rVV10) used 23 vCPU-minutes.", "A calculation may also rest on runs that weren't added for it."]}}